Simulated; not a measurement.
{"formula": "Sr3SnAt2", "space_group": "Immm", "property": "band gap", "method": {"name": "HSE06, without phonons or spin–orbit coupling, but for the values that name the coupling", "program": "dft", "known_error": "In our tests on 27 semiconductors to which it gave under 1 eV, HSE06 missed the measured gap by 0.2 eV on average."}, "notes": ["The change that spin–orbit coupling makes to the gap is from HSE06 made self-consistent with it.", "The remaining notes are on the crystal's structure and ground state.", "Nearly all the compounds of At from which the hull is built are copies of like elements' compounds, so a missing competing phase is likelier than usual.", "Spin–orbit coupling, left out unless a result names it, is strong in At. In our r²SCAN tests it raised four astatides' formation energies by 0.2 eV per At atom, lowered KAtF₄'s by as much, and narrowed the astatides' gaps by up to 0.9 eV."], "values": {"band_gap_eV": 0.33, "gap_type": "direct", "valence_top_at": "Γ", "conduction_bottom_at": "Γ", "least_direct_gap_eV": 0.33, "band_gap_with_spin_orbit_eV": 0.29, "least_direct_gap_with_spin_orbit_eV": 0.29}, "structure": {"cell": {"a": 4.933, "b": 6.713, "c": 15.129}, "sites": [["Sr", "2a", 0, 0, 0], ["Sr", "4i", 0, 0, 0.3625], ["Sn", "2d", 0.5, 0, 0.5], ["At", "4j", 0.5, 0, 0.1814]], "relaxed_in": "r²SCAN+rVV10", "starting_structure": "a guess, made by putting other elements into another crystal's structure, with its cell estimated from like compounds, by learned potentials and a fit to DFT's volumes"}, "ground_state": {"method": "r²SCAN+rVV10", "program": "dft", "energy_above_hull_meV_per_atom": 7, "band_gap_eV": 0.27, "band_gap_with_spin_orbit_eV": 0.24, "magnetic_order": "none"}, "notes_on_the_results": {"notes": ["The coupling changes the ground state's gap by at most a third, and on average narrows its direct gaps by under a third of the least one, so the bands are taken not to be inverted by it."]}, "run_times": {"this_property": ["HSE06 single point with band energies, 9 runs (6 atoms): from 22 s (72 k-points, bands at 1 k-point) to 2.0 min (72 k-points, bands at 4 k-points) on 16 vCPUs, summing to 8.0 min.", "HSE06+SOC single point (6 atoms, 36 k-points): 4.5 min on 16 vCPUs (Intel Xeon).", "HSE06+SOC single point with band energies, 2 runs (6 atoms, 36 k-points, bands at 5 k-points): 7.5 min each on 16 vCPUs (Intel Xeon).", "Together these used 7.3 vCPU-hours."]}}